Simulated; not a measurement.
{"material": "I4/mmm Dy₂O₂Te(101) on Imma Zn₂SnO₄(001) [spinel (100)]", "family": "junctions of semiconductors and insulators", "design": {"substrate": "Zn2SnO4", "film": "Dy2O2Te", "fit": 1}, "method": "One abrupt interface between two stoichiometric slabs in vacuum, at 0 K, with the film strained to the substrate. Indices are on the axes of each space group's standard setting. Each crystal was relaxed beforehand in r²SCAN+rVV10 in VASP. The learned potential PET-MAD ranked its faces and endings, and with D3 chose the arrangement, and but for magnetic metals and some other magnets set the film's thinning and inner displacements and each slab's far face, which DFT holds as they are. r²SCAN+rVV10 in our DFT code (PAW, 480 eV, dipole correction) relaxed up to 6 Å on each side of the interface, and the same atoms of each slab alone, for up to three pairs of endings. The values are those of the pair with the highest work of separation less the cost of its two cuts, which is the potential's less what the bare slabs gain in DFT. Band edges are those of the unstrained bulk crystals in HSE06, plus any spin–orbit shift from r²SCAN in VASP, lined up by the atoms' potentials in each slab's middle, and followed to the interface along any field there.", "check_against_measurements": {"summary": "The valence offsets were compared with published measurements on 103 pairs, whatever face was measured, and the conduction offsets on 40, many of them derived from measured gaps. They were 0.91 and 0.93 eV off (root mean square). Half of the valence offsets were within 0.38 eV, but 19 missed by over 1 eV, and the worst by 3.9 eV. Sorted afterwards, those with a face that is said to be made neutral by a partly filled plane, or with a warning of a field, did no better than predicting no change, and those with a gap of over 6 eV were about 1.2 eV off. The work and the dipole are unchecked. About a fifth of the library was added after this comparison: most of its magnets, ordered alloys and semimetals, every crystal of over 24 atoms, and those with Pr, Nd or a noble gas.", "properties": {"valence offset": {"bar": "missed, with a mean error in a change of 0.92 eV, against a bar of 0.35 and 1.76 for predicting no change", "least_change_taken_as_resolved": "0.95 eV"}, "conduction offset": {"bar": "missed, with a mean error in a change of 0.70 eV, against a bar of 0.35 and 1.42 for predicting no change", "least_change_taken_as_resolved": "0.95 eV"}}}, "known_limit": "Where our DFT code holds a lanthanide's 4f shell in the core, it uses pslibrary's PAW files with an added f projector. That projector was set by agreement with VASP, so a repeat in VASP isn't wholly independent. Our DFT code often warns that a k-mesh, which is shifted off Γ, lacks the crystal's symmetry. For 107 bulk crystals with that warning, the HSE06 gaps were within 0.1 eV of VASP's. Its effect on the slabs is untested.", "warnings": ["The 4f electrons of Dy are held in the core, as for a trivalent atom, by pslibrary's PAW files with an added f projector that was set by agreement with VASP.", "Zn₂SnO₄ is a small ordered cell, which stands for a crystal whose mixed atoms are usually disordered. Its gap and band edges may differ from a random one's by a few tenths of an eV.", "Nothing tests how far the two crystals would react in time, or whether this interface could be grown. Other faces, endings or oxygen contents can give very different values."], "caution": "Some of these results are doubtful; see the notes after them.", "substrate": {"formula": "Zn2SnO4", "space_group": "Imma", "lattice_lengths_A": [5.984, 6.236, 8.66], "face": "(001)", "cells_in_the_ending": 1, "outer_planes_before_relaxing": "Zn, Zn₂O₄ at 0.9 Å, Zn at 1.9 Å", "on_the_relaxed_bare_face": "each element's outermost atom lies at a depth of 0.0 Å for Zn, 0.2 Å for O and 2.5 Å for Sn", "hse06_gap_eV": 2.82, "r2scan_rvv10_gap_without_spin_orbit_coupling_eV": 1.53, "spin_orbit_coupling_included": true, "bare_ionisation_energy_eV": 6.77, "bare_electron_affinity_eV": 3.96}, "film": {"formula": "Dy2O2Te", "space_group": "I4/mmm", "lattice_lengths_A": [3.899, 3.899, 12.369], "face": "(101)", "cells_in_the_ending": 1, "outer_planes_before_relaxing": "Dy, O at 0.3 Å, Te at 1.3 Å, O at 2.2 Å", "on_the_relaxed_bare_face": "each element's outermost atom lies at a depth of 0.0 Å for Dy, 0.0 Å for O and 0.9 Å for Te", "note": "The lattice lengths are the unstrained crystal's, and the bare levels the strained film's.", "hse06_gap_eV": 1.67, "r2scan_rvv10_gap_without_spin_orbit_coupling_eV": 1.45, "spin_orbit_coupling_included": true, "bare_ionisation_energy_eV": 3.23, "bare_electron_affinity_eV": 1.56}, "fit": "3 cells of Dy₂O₂Te(101) on 2 of Zn₂SnO₄(001), with [13-1] along [110], in 74.6 Å² and 258 atoms; the film is strained by +2.3% and −3.8% in the plane and +0.8% along its normal", "values": {"valence_offset_eV": 2.19, "conduction_offset_eV": 1.04, "work_of_separation_J_per_m2": 1.77, "shortest_distance_across_A": 1.9, "interface_dipole_eV": -1.35, "alignment": "staggered (type II), with the lower conduction edge in Zn₂SnO₄ and the higher valence edge in Dy₂O₂Te"}, "standard_errors": {}, "definitions": {"valence_offset_eV": "The film's valence edge less the substrate's.", "conduction_offset_eV": "The film's conduction edge less the substrate's.", "work_of_separation_J_per_m2": "The energy to part the interface into two relaxed slabs, with the film still strained.", "shortest_distance_across_A": "The shortest distance between an atom of the substrate and one of the film.", "interface_dipole_eV": "How far joining raises the film's levels against the substrate's, from where a common vacuum level puts them."}, "search": ["the learned potential PET-MAD, with D3's dispersion, relaxed 32 placings of 2 pairs of endings, and has a work of separation of 1.80 J/m² for this one", "Zn₂SnO₄ ends, before relaxing and in one cell of its face, in Zn, Zn₂O₄ at 0.9 Å, Zn at 1.9 Å", "Dy₂O₂Te ends, before relaxing and in one cell of its face, in Dy, O at 0.3 Å, Te at 1.3 Å, O at 2.2 Å", "Zn₂SnO₄'s indices are on its ordered cell's axes, and its (001) is the (100) face of its parent spinel", "the potential has no spin, and was given Y in place of Dy"], "other_endings": ["in the same DFT with Zn₂SnO₄ ending in Sn₂O₄, Zn at 1.2 Å, Zn₂O₄ at 2.2 Å, which ranks 0.22 J/m² behind: valence offset +1.86 eV, conduction offset +0.71 eV, dipole −1.69 eV and work of separation 1.54 J/m², with a bare ionisation energy of 6.77 eV for Zn₂SnO₄ and O–Sn nearest across (its joined cell's furthest atom, of Dy, moved 0.64 Å; less sure, for states deep in a bare slab's gap)"], "bonding": "shortest distance across 1.90 Å (O–Zn, the film's atom first); contacts within 1.17 times their covalent radii and 0.7 Å of both atoms' shortest: O–Zn 2.7 per nm² at 1.90–1.92 Å, Dy–O 6.7 per nm² at 2.18–2.60 Å, Te–Zn 1.3 per nm² at 2.74 Å, Dy–Zn 1.3 per nm² at 3.08 Å", "structure": {"cell_A": [[5.984, 6.236, 0.0], [-5.984, 6.236, 0.0], [0.0, 0.0, 60.48]], "symbols": "O O Sn Sn O O Zn O O Zn Zn O O Zn O O Sn Sn O O Zn O O Zn Zn O O Zn O O Sn Sn O O Zn O O Zn Zn O O Zn O O Sn Sn O O Zn O O Zn Zn O O Zn O O Sn Sn O O Zn O O Zn Zn O O Zn O O Sn Sn O O Zn O O Zn Zn O O Zn O O Sn Sn O O Zn O O Zn Zn O O Zn O O Sn Sn O O Zn O O Zn Zn O O Zn O O Sn Sn O O Zn O O Zn Zn O O Zn O O Sn Sn O O Zn O O Zn Zn O O Zn O O Sn Sn O O Zn O O Zn Zn O O Zn O O Sn Sn O O Zn O O Zn Zn O O Zn Dy O Te O Dy Dy O Te O Dy Dy O Te O Dy Dy O Te O Dy Dy O Te O Dy Dy O Te O Dy Dy O Te O Dy Dy O Te O Dy Dy O Te O Dy Dy O Te O Dy Dy O Te O Dy Dy O Te O Dy Dy O Te O Dy Dy O Te O Dy Dy O Te O Dy Dy O Te O Dy Dy O Te O Dy Dy O Te O Dy", "substrate_atoms": 168, "positions_from_the_learned_potential_A": [[-1.34, 10.91, 6.81], [1.34, 4.68, 6.81], [-0.0, 12.47, 7.02], [-0.0, 3.12, 7.02], [1.32, 1.56, 6.87], [-1.32, 7.79, 6.87], [2.99, 4.67, 7.99], [-0.0, 0.1, 9.03], [-0.0, 3.01, 9.03], [-4.46, 7.79, 9.02], [-1.53, 7.79, 9.01], [-3.0, 9.27, 9.14], [-3.0, 6.32, 9.14], [-0.0, 4.68, 10.05], [-4.38, 7.79, 11.19], [-1.6, 7.79, 11.19], [-2.99, 9.35, 11.19], [-2.99, 6.24, 11.19], [4.38, 4.68, 11.23], [1.6, 4.68, 11.23], [0.0, 1.56, 12.42], [2.99, 3.22, 13.23], [2.99, 6.13, 13.23], [-1.5, 10.91, 13.36], [1.5, 4.68, 13.36], [0.0, 6.13, 13.49], [0.0, 3.22, 13.49], [-2.99, 7.79, 14.3], [-1.4, 10.91, 15.52], [1.4, 4.68, 15.52], [-5.98, 6.24, 15.52], [0.0, 3.12, 15.52], [1.4, 1.56, 15.53], [-1.4, 7.79, 15.53], [2.99, 4.68, 16.75], [0.0, 0.11, 17.56], [0.0, 3.01, 17.56], [-4.49, 7.79, 17.69], [-1.5, 7.79, 17.69], [-2.99, 9.25, 17.82], [-2.99, 6.34, 17.82], [0.0, 4.68, 18.63], [-4.39, 7.79, 19.85], [-1.59, 7.79, 19.85], [-2.99, 9.35, 19.85], [-2.99, 6.24, 19.85], [4.39, 4.68, 19.86], [1.59, 4.68, 19.86], [0.0, 1.56, 21.08], [2.99, 3.22, 21.89], [2.99, 6.13, 21.89], [-1.5, 10.91, 22.02], [1.5, 4.68, 22.02], [0.0, 6.13, 22.15], [0.0, 3.22, 22.15], [-2.99, 7.79, 22.96], [-1.4, 10.91, 24.18], [1.4, 4.68, 24.18], [-5.98, 6.24, 24.18], [0.0, 3.12, 24.18], [1.4, 1.56, 24.19], [-1.4, 7.79, 24.19], [2.99, 4.68, 25.41], [0.01, 0.11, 26.23], [0.01, 2.98, 26.22], [-4.44, 7.76, 26.32], [-1.5, 7.78, 26.36], [-2.97, 9.24, 26.5], [-2.96, 6.32, 26.54], [-0.05, 4.67, 27.19], [-4.32, 7.77, 28.51], [-1.61, 7.78, 28.62], [-2.97, 9.36, 28.54], [-2.98, 6.2, 28.62], [4.37, 4.72, 28.53], [1.58, 4.68, 28.39], [0.06, 1.59, 29.53], [2.98, 3.43, 30.57], [2.67, 6.25, 30.55], [-1.31, 10.79, 30.64], [1.2, 4.87, 30.31], [-0.15, 6.19, 30.96], [0.14, 3.18, 30.71], [1.66, 3.0, 31.98], [-1.34, 4.68, 6.81], [1.34, 10.91, 6.81], [-0.0, 6.23, 7.02], [-0.0, 9.36, 7.02], [1.32, 7.79, 6.87], [-1.32, 1.56, 6.87], [-2.99, 4.67, 7.99], [-0.0, 6.34, 9.03], [-0.0, 9.25, 9.03], [1.52, 7.79, 9.02], [4.45, 7.79, 9.01], [2.99, 9.27, 9.14], [2.99, 6.32, 9.14], [-0.0, 10.91, 10.05], [1.6, 7.79, 11.19], [4.38, 7.79, 11.19], [2.99, 9.35, 11.19], [2.99, 6.24, 11.19], [-1.6, 4.68, 11.23], [-4.38, 4.68, 11.23], [0.0, 7.79, 12.42], [-2.99, 3.22, 13.23], [-2.99, 6.13, 13.23], [-1.5, 4.68, 13.36], [-4.49, 4.68, 13.36], [0.0, 12.37, 13.49], [0.0, 9.46, 13.49], [2.99, 7.79, 14.3], [-1.4, 4.68, 15.52], [1.4, 10.91, 15.52], [0.0, 6.24, 15.52], [0.0, 9.35, 15.52], [1.4, 7.79, 15.53], [-1.4, 1.56, 15.53], [-2.99, 4.68, 16.75], [0.0, 6.34, 17.56], [0.0, 9.25, 17.56], [1.5, 7.79, 17.69], [-1.5, 1.56, 17.69], [2.99, 9.25, 17.82], [2.99, 6.34, 17.82], [0.0, 10.91, 18.63], [1.59, 7.79, 19.85], [4.39, 7.79, 19.85], [-2.99, 3.12, 19.85], [2.99, 6.24, 19.85], [-1.59, 4.68, 19.86], [-4.39, 4.68, 19.86], [0.0, 7.79, 21.08], [-2.99, 3.22, 21.89], [-2.99, 6.13, 21.89], [-1.5, 4.68, 22.02], [-4.49, 4.68, 22.02], [0.0, 12.37, 22.15], [0.0, 9.46, 22.15], [2.99, 7.79, 22.96], [-1.4, 4.68, 24.18], [1.4, 10.91, 24.18], [0.0, 6.24, 24.18], [0.0, 9.35, 24.18], [1.4, 7.79, 24.19], [-1.4, 1.56, 24.19], [-2.99, 4.68, 25.41], [-0.01, 6.35, 26.22], [-0.01, 9.25, 26.23], [1.49, 7.8, 26.31], [4.48, 7.78, 26.31], [3.0, 9.24, 26.43], [2.99, 6.35, 26.44], [0.02, 10.92, 27.28], [1.57, 7.8, 28.46], [4.35, 7.8, 28.47], [2.93, 9.38, 28.44], [2.97, 6.25, 28.47], [-1.56, 4.65, 28.51], [-4.38, 4.69, 28.5], [0.02, 7.87, 29.82], [-2.81, 3.13, 30.48], [-3.0, 5.87, 30.69], [-1.34, 4.53, 30.59], [1.69, 10.56, 31.07], [5.49, 6.42, 30.82], [0.14, 9.57, 30.71], [3.93, 7.72, 31.08], [-2.14, 9.18, 53.67], [-0.15, 8.28, 53.65], [-2.14, 5.24, 52.76], [-2.14, 8.53, 51.68], [-0.15, 7.53, 51.51], [-2.14, 10.1, 50.11], [-0.15, 9.06, 49.87], [-2.14, 6.21, 48.92], [-2.14, 9.6, 47.98], [-0.15, 8.61, 47.68], [-0.15, 4.94, 46.42], [-0.15, 10.18, 46.12], [-2.14, 7.33, 45.18], [-0.15, 4.49, 44.23], [-0.15, 9.73, 43.93], [-0.15, 6.06, 42.67], [-2.14, 5.07, 42.37], [-2.14, 8.46, 41.43], [-0.15, 5.62, 40.49], [-2.14, 4.62, 40.19], [-0.15, 7.19, 38.92], [-2.14, 6.2, 38.62], [-2.16, 9.58, 37.69], [-0.15, 6.71, 36.76], [-2.13, 5.7, 36.45], [-0.18, 8.3, 35.17], [-2.14, 7.22, 34.88], [3.8, 4.36, 33.88], [-0.17, 7.79, 33.11], [-2.0, 6.78, 32.64], [1.85, 9.18, 53.67], [3.84, 8.28, 53.65], [1.85, 5.24, 52.76], [1.85, 8.53, 51.68], [3.84, 7.53, 51.51], [1.85, 10.1, 50.11], [-2.14, 2.83, 49.87], [1.85, 6.21, 48.92], [1.85, 9.6, 47.98], [-2.14, 2.37, 47.68], [3.84, 4.94, 46.42], [-2.14, 3.94, 46.12], [1.85, 7.33, 45.18], [3.84, 4.49, 44.23], [-2.14, 3.5, 43.93], [3.84, 6.06, 42.67], [1.85, 5.07, 42.37], [1.85, 8.46, 41.43], [3.84, 5.62, 40.49], [1.85, 4.62, 40.19], [3.84, 7.19, 38.92], [1.85, 6.2, 38.62], [1.83, 9.58, 37.68], [3.84, 6.72, 36.74], [1.84, 5.72, 36.44], [3.82, 8.23, 35.1], [1.83, 7.28, 34.9], [-4.05, 4.36, 33.88], [3.85, 7.56, 33.0], [1.63, 6.74, 32.74], [-0.15, 2.95, 53.67], [1.85, 2.04, 53.65], [-0.15, 11.48, 52.76], [-0.15, 2.3, 51.68], [-4.14, 7.53, 51.51], [-0.15, 3.87, 50.11], [1.85, 2.83, 49.87], [5.84, 6.21, 48.92], [-0.15, 3.36, 47.98], [1.85, 2.37, 47.68], [-4.14, 4.94, 46.42], [1.85, 3.94, 46.12], [-0.15, 1.1, 45.18], [-4.14, 4.49, 44.23], [1.85, 3.5, 43.93], [-4.14, 6.06, 42.67], [-0.15, 11.31, 42.37], [-0.15, 2.22, 41.43], [-4.14, 5.62, 40.49], [-0.15, 10.86, 40.19], [-4.14, 7.19, 38.92], [5.84, 6.2, 38.62], [-0.16, 3.34, 37.7], [-4.12, 6.7, 36.76], [-0.16, 11.95, 36.49], [1.91, 2.0, 35.19], [-0.12, 1.06, 34.98], [-0.08, 4.36, 33.91], [-4.12, 7.65, 32.98], [-0.08, 0.29, 32.95]], "relaxed_positions_A": [[-1.34, 10.91, 6.81], [1.34, 4.68, 6.81], [-0.0, 12.47, 7.02], [-0.0, 3.12, 7.02], [1.32, 1.56, 6.87], [-1.32, 7.79, 6.87], [2.99, 4.67, 7.99], [-0.0, 0.1, 9.03], [-0.0, 3.01, 9.03], [-4.46, 7.79, 9.02], [-1.53, 7.79, 9.01], [-3.0, 9.27, 9.14], [-3.0, 6.32, 9.14], [-0.0, 4.68, 10.05], [-4.38, 7.79, 11.19], [-1.6, 7.79, 11.19], [-2.99, 9.35, 11.19], [-2.99, 6.24, 11.19], [4.38, 4.68, 11.23], [1.6, 4.68, 11.23], [0.0, 1.56, 12.42], [2.99, 3.22, 13.23], [2.99, 6.13, 13.23], [-1.5, 10.91, 13.36], [1.5, 4.68, 13.36], [0.0, 6.13, 13.49], [0.0, 3.22, 13.49], [-2.99, 7.79, 14.3], [-1.4, 10.91, 15.52], [1.4, 4.68, 15.52], [-5.98, 6.24, 15.52], [0.0, 3.12, 15.52], [1.4, 1.56, 15.53], [-1.4, 7.79, 15.53], [2.99, 4.68, 16.75], [0.0, 0.11, 17.56], [0.0, 3.01, 17.56], [-4.49, 7.79, 17.69], [-1.5, 7.79, 17.69], [-2.99, 9.25, 17.82], [-2.99, 6.34, 17.82], [0.0, 4.68, 18.63], [-4.39, 7.79, 19.85], [-1.59, 7.79, 19.85], [-2.99, 9.35, 19.85], [-2.99, 6.24, 19.85], [4.39, 4.68, 19.86], [1.59, 4.68, 19.86], [0.0, 1.56, 21.08], [2.99, 3.22, 21.89], [2.99, 6.13, 21.89], [-1.5, 10.91, 22.02], [1.5, 4.68, 22.02], [0.0, 6.13, 22.15], [0.0, 3.22, 22.15], [-2.99, 7.79, 22.96], [-1.4, 10.91, 24.18], [1.4, 4.68, 24.18], [-5.98, 6.24, 24.18], [0.0, 3.12, 24.18], [1.4, 1.56, 24.19], [-1.4, 7.79, 24.19], [2.99, 4.68, 25.41], [0.01, 0.11, 26.22], [0.02, 2.98, 26.21], [-4.43, 7.76, 26.33], [-1.5, 7.78, 26.38], [-2.97, 9.25, 26.5], [-2.95, 6.33, 26.54], [-0.05, 4.67, 27.2], [-4.32, 7.77, 28.51], [-1.61, 7.78, 28.61], [-2.96, 9.36, 28.54], [-2.97, 6.2, 28.62], [4.37, 4.72, 28.52], [1.58, 4.68, 28.39], [0.06, 1.59, 29.52], [2.98, 3.43, 30.56], [2.66, 6.25, 30.54], [-1.31, 10.8, 30.64], [1.2, 4.86, 30.31], [-0.13, 6.19, 30.94], [0.14, 3.18, 30.69], [1.65, 3.04, 32.02], [-1.34, 4.68, 6.81], [1.34, 10.91, 6.81], [-0.0, 6.23, 7.02], [-0.0, 9.36, 7.02], [1.32, 7.79, 6.87], [-1.32, 1.56, 6.87], [-2.99, 4.67, 7.99], [-0.0, 6.34, 9.03], [-0.0, 9.25, 9.03], [1.52, 7.79, 9.02], [4.45, 7.79, 9.01], [2.99, 9.27, 9.14], [2.99, 6.32, 9.14], [-0.0, 10.91, 10.05], [1.6, 7.79, 11.19], [4.38, 7.79, 11.19], [2.99, 9.35, 11.19], [2.99, 6.24, 11.19], [-1.6, 4.68, 11.23], [-4.38, 4.68, 11.23], [0.0, 7.79, 12.42], [-2.99, 3.22, 13.23], [-2.99, 6.13, 13.23], [-1.5, 4.68, 13.36], [-4.49, 4.68, 13.36], [0.0, 12.37, 13.49], [0.0, 9.46, 13.49], [2.99, 7.79, 14.3], [-1.4, 4.68, 15.52], [1.4, 10.91, 15.52], [0.0, 6.24, 15.52], [0.0, 9.35, 15.52], [1.4, 7.79, 15.53], [-1.4, 1.56, 15.53], [-2.99, 4.68, 16.75], [0.0, 6.34, 17.56], [0.0, 9.25, 17.56], [1.5, 7.79, 17.69], [-1.5, 1.56, 17.69], [2.99, 9.25, 17.82], [2.99, 6.34, 17.82], [0.0, 10.91, 18.63], [1.59, 7.79, 19.85], [4.39, 7.79, 19.85], [-2.99, 3.12, 19.85], [2.99, 6.24, 19.85], [-1.59, 4.68, 19.86], [-4.39, 4.68, 19.86], [0.0, 7.79, 21.08], [-2.99, 3.22, 21.89], [-2.99, 6.13, 21.89], [-1.5, 4.68, 22.02], [-4.49, 4.68, 22.02], [0.0, 12.37, 22.15], [0.0, 9.46, 22.15], [2.99, 7.79, 22.96], [-1.4, 4.68, 24.18], [1.4, 10.91, 24.18], [0.0, 6.24, 24.18], [0.0, 9.35, 24.18], [1.4, 7.79, 24.19], [-1.4, 1.56, 24.19], [-2.99, 4.68, 25.41], [-0.0, 6.35, 26.21], [-0.01, 9.25, 26.22], [1.49, 7.8, 26.32], [4.49, 7.79, 26.32], [3.0, 9.24, 26.42], [2.99, 6.35, 26.44], [0.01, 10.92, 27.3], [1.57, 7.8, 28.44], [4.35, 7.8, 28.45], [2.93, 9.38, 28.44], [2.97, 6.25, 28.47], [-1.56, 4.65, 28.5], [-4.37, 4.7, 28.46], [0.03, 7.86, 29.82], [-2.81, 3.12, 30.47], [-2.98, 5.86, 30.69], [-1.33, 4.53, 30.59], [1.71, 10.53, 31.16], [5.48, 6.44, 30.81], [0.15, 9.58, 30.65], [3.92, 7.72, 31.09], [-2.15, 9.18, 53.67], [-0.16, 8.27, 53.66], [-2.16, 5.24, 52.76], [-2.16, 8.53, 51.69], [-0.16, 7.52, 51.51], [-2.16, 10.1, 50.12], [-0.16, 9.06, 49.87], [-2.16, 6.2, 48.93], [-2.16, 9.59, 47.98], [-0.16, 8.6, 47.68], [-0.16, 4.93, 46.42], [-0.16, 10.17, 46.12], [-2.16, 7.33, 45.18], [-0.16, 4.48, 44.24], [-0.16, 9.73, 43.94], [-0.16, 6.06, 42.67], [-2.16, 5.06, 42.37], [-2.16, 8.45, 41.43], [-0.16, 5.61, 40.49], [-2.16, 4.62, 40.19], [-0.16, 7.18, 38.92], [-2.16, 6.19, 38.62], [-2.17, 9.56, 37.67], [-0.17, 6.69, 36.75], [-2.14, 5.69, 36.47], [-0.18, 8.28, 35.16], [-2.15, 7.2, 34.87], [3.8, 4.35, 33.88], [-0.17, 7.79, 33.09], [-2.01, 6.8, 32.62], [1.84, 9.18, 53.67], [3.83, 8.27, 53.66], [1.83, 5.24, 52.76], [1.83, 8.53, 51.69], [3.83, 7.52, 51.51], [1.83, 10.1, 50.12], [-2.16, 2.82, 49.87], [1.83, 6.2, 48.93], [1.83, 9.59, 47.98], [-2.16, 2.36, 47.68], [3.83, 4.93, 46.42], [-2.16, 3.94, 46.12], [1.83, 7.33, 45.18], [3.83, 4.48, 44.24], [-2.16, 3.49, 43.94], [3.83, 6.06, 42.67], [1.83, 5.06, 42.37], [1.83, 8.45, 41.43], [3.83, 5.61, 40.49], [1.83, 4.62, 40.19], [3.83, 7.18, 38.92], [1.83, 6.19, 38.62], [1.82, 9.57, 37.66], [3.82, 6.7, 36.75], [1.82, 5.71, 36.45], [3.8, 8.21, 35.09], [1.81, 7.25, 34.89], [-4.08, 4.36, 33.9], [3.83, 7.55, 33.0], [1.63, 6.72, 32.73], [-0.16, 2.94, 53.67], [1.83, 2.03, 53.66], [-0.16, 11.47, 52.76], [-0.16, 2.29, 51.69], [-4.15, 7.52, 51.51], [-0.16, 3.86, 50.12], [1.83, 2.82, 49.87], [5.82, 6.2, 48.93], [-0.16, 3.36, 47.98], [1.83, 2.36, 47.68], [-4.15, 4.93, 46.42], [1.83, 3.94, 46.12], [-0.16, 1.09, 45.18], [-4.15, 4.48, 44.24], [1.83, 3.49, 43.94], [-4.15, 6.06, 42.67], [-0.16, 11.3, 42.37], [-0.16, 2.22, 41.43], [-4.15, 5.61, 40.49], [-0.16, 10.85, 40.19], [-4.15, 7.18, 38.92], [5.82, 6.19, 38.62], [-0.18, 3.33, 37.69], [-4.14, 6.69, 36.76], [-0.17, 11.94, 36.5], [1.89, 1.99, 35.17], [-0.14, 1.06, 34.98], [-0.1, 4.36, 33.87], [-4.13, 7.64, 32.97], [-0.09, 0.29, 32.94]], "largest_force_eV_per_A": 0.022}, "notes_on_the_results": {"warnings": ["The joined cell has rearranged, moving an atom of Zn in Zn₂SnO₄ by 2.0 Å, and another search could end elsewhere.", "Alone, the slab of Zn₂SnO₄ has rearranged, moving an atom of Zn by 1.3 Å. Its bare levels are that slab's, and the work is measured against it."]}, "run_times": ["structure search with the learned potential PET-MAD and D3 (258 atoms): 804 s on 16 vCPUs (AMD EPYC).", "r²SCAN+rVV10 potentials and edges of a bulk crystal in our DFT code, 2 runs (5 to 14 atoms): 10 to 16 s each on 16 vCPUs (AMD EPYC).", "HSE06 band edges of a bulk crystal in our DFT code (14 atoms): 15 s on 16 vCPUs (AMD EPYC).", "HSE06 band edges of a bulk crystal in our DFT code (5 atoms): 61 s on 16 vCPUs (AMD EPYC).", "r²SCAN+rVV10 relaxation of a slab in our DFT code, 5 runs (90 to 258 atoms): 107 to 1,599 s each on 16 vCPUs (AMD EPYC, Intel Xeon).", "r²SCAN+rVV10 single point of a slab in our DFT code, 2 runs (258 atoms): 450 to 843 s each on 60 vCPUs (Intel Xeon).", "r²SCAN+rVV10 single point of a slab in our DFT code, 3 runs (90 to 168 atoms): 205 to 307 s each on 16 vCPUs (AMD EPYC, Intel Xeon)."]}